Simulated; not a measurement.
{"reaction": "Ru(chd)(CO)2 + Si(OH)3(Si(OH)3) → Ru(Si(OH)3)2(chd)(CO)2", "site": "Si(OH)3(Si(OH)3) stands for an oxygen vacancy, which is an Si–Si bond. The surface is silica.", "fragment": "Ru(chd)(CO)2 is a fragment of the precursor Ru(chd)(CO)3, and the cost of making it is left out.", "what": "Oxidative addition. It breaks Si–Si, and makes Ru–Si and Ru–Si.", "abbreviations": {"chd": "1,3-cyclohexadiene, C6H8"}, "about": "In area-selective deposition, unwanted growth often starts at a few sites or flaws of the surface that should stay bare. This is one first reaction at such a site, of a precursor, a fragment of one, an inhibitor, a co-reactant or a by-product. The second reactant is a small molecule that stands for one site of a surface, and its other groups only cap the bonds that would go on into the solid. It's free in the gas, so it lacks the solid's stiffness, crowding and neighbouring sites, and a cap that bends round and binds can set a value or a trend. Each molecule is taken as a monomer, though some dimerise, as many of Al's do. The entropies and rates are those of two free molecules, so they don't give a chance of sticking to a surface. The reaction was listed by rule, so the same pair may react faster in another way, and its molecules may never have been made. A complex may be held by a cap, and needn't be the lowest. Formulas show which atoms were joined at the start, and no multiple bonds.", "method": {"program": "PySCF 2.15.1, in Gaussian basis sets with density fitting. Elements beyond Kr have scalar-relativistic core potentials, and lighter ones no relativity.", "search": "The learned potential OrbMol-v2 searched each molecule's shapes, conformers and spins. It sought the path from random guesses with the bonds half made, and by drawing the free molecules together, and followed each saddle down on both sides. Isomers of one complex are taken to interconvert freely.", "structures": "The lowest few forms of each molecule and the lowest path's saddles were relaxed in ωB97X-D3(BJ), in def2-TZVP with def2-SVP on C and H. So were that path's intermediates, and the reactants' complex and the deepest one where the potential binds them by over 34 kJ/mol, in one whole spin. That functional also gave the harmonic vibrations (by finite differences), the dipoles, the Mayer bond orders and the Hirshfeld charges, whose free atoms are spherical, spin-restricted Hartree–Fock ones.", "energies": "Single points on those structures in def2-TZVPD, with no counterpoise correction. ωB97M-V is the main method, and each molecule has the spin that is lowest in it. Open shells are unrestricted, and so is a singlet saddle, pair's complex or molecule with a partly filled d shell, where ωB97X-D3(BJ) finds that lower. Those states were tested for stability only in that functional, from which the others start. The d⁰ molecules of Cr, Ru and Os were tested too, unless a doubt says otherwise, but are taken as open shells only where all four functionals prefer that by 8 kJ/mol or more, since exact exchange favours it. Other singlet molecules are restricted and untested. r²SCAN has no exact exchange, and usually puts barriers too low. Spin–orbit coupling is left out, but for the levels of free O, OH and halogen atoms, which are from separate first-order PBE0 runs in our DFT code.", "thermal_terms": "Ideal gases at 1 bar, of rigid rotors with unscaled harmonic vibrations, each in one conformer. The entropy of modes under about 100 cm⁻¹ is damped by Grimme's formula. All the methods share these terms.", "rates": "Transition-state theory from the free reactants over each saddle, with Eckart's tunnelling. That is in series with their meeting, as hard spheres 5 Å across, and with the products' parting, by detailed balance with such a meeting (or for a single product, with its falling apart at kT/h). They're forward rates, in the limit of high pressure, with any complex in a steady state. An error of 10 kJ/mol changes one eightfold at 300 °C. The shared entropies' error can be tenfold too, and isn't in the spread."}, "known_errors": ["Against measurements on small molecules, ωB97M-V missed three of our five marks. Its reaction enthalpies are off by 7 kJ/mol on average (8%) in 27 cases with no transition metal, which passed, and by 20 (24%) in 14 with one, which missed. Its 16 rates of abstraction are off threefold on average, which passed. Its 12 other rates are off twentyfold, and their changes between like cases by 106%, which missed. The worst are its only two of transition metals: Ti(NMe2)4 with NH3 is ten million times too slow, for no known reason, and Fe(CO)4 with H2, which changes spin, 20,000 times too fast. Its 20 activation energies are off by 7 kJ/mol (42%), which missed. In that order CCSD(T), which lacks that Ti case, is off by 6%, 16%, elevenfold, eightfold and 21%. Four more cases have no calculated rate. Nearly all the rates are of silanes and germanes, and none is of Mo, W, Ru, Rh or Ir, nor of an exchange between centres, a silylation, an addition to an oxo or a transfer of O.", "In 47 random cases with a rate, most of them small, a separate search from other random starts gave one over ten times higher in 1 (2%), by 300,000 times, and over ten times lower in 2.", "DFT refines only the potential's lowest saddle for a stage, unless that fails. ", "No site's model was checked against a measurement on a surface. So a small difference between two sites may be chance."], "molecules": {"Ru(chd)(CO)2": {"spin": "singlet", "charges_e": ["Ru +0.30"], "dipole_D": 2.56, "symmetry_number": 1}, "Si(OH)3(Si(OH)3)": {"spin": "singlet", "reacting_bonds": ["Si–Si 2.32 Å, order 0.88"], "charges_e": ["Si +0.42"], "dipole_D": 0.12, "symmetry_number": 2}, "Ru(Si(OH)3)2(chd)(CO)2": {"spin": "singlet", "reacting_bonds": ["Ru–Si 2.40 Å, order 0.76", "Ru–Si 2.41 Å, order 0.73"], "charges_e": ["Ru +0.22"], "dipole_D": 2.73, "symmetry_number": 1}}, "the_parted_bond_in_the_product": "Si–Si 2.98 Å, order 0.17", "reaction_enthalpy_at_298_K_kJ_mol": {"ωB97M-V": -197.9, "PW6B95-D3(BJ)": -172.3, "PBE0-D3(BJ)": -179.4, "r²SCAN-D4": -172.4, "range": "25.6 kJ/mol, 14% of their mean size", "signs": "agree"}, "of_which_zero_point_kJ_mol": 12.9, "reaction_entropy_at_298_K_J_mol_K": -229.3, "ωB97M-V_reaction_free_energy_at_1_bar_kJ_mol": {"100 °C": -112.2, "200 °C": -89.2, "300 °C": -66.3, "400 °C": -43.6}, "paths": [{"whole_spin": "singlet", "tries": 560, "path": "The lowest found. A lower one may exist.", "stages": [{"saddle_between": "the reactants' complex and the product, by descents on the potential, whose saddle is like this one", "imaginary_mode_cm-1": "72i", "enthalpy_over_the_free_reactants_at_298_K_kJ_mol": {"signs": "agree"}, "of_which_zero_point_kJ_mol": 4.8, "entropy_at_298_K_J_mol_K": -213.0, "parting": ["Si–Si 2.36 Å, order 0.81"], "forming": ["Ru–Si 3.19 Å, order 0.09", "Ru–Si 3.28 Å, order 0.09"], "charge_on_the_first_reactants_atoms_e": 0.03, "structure_Å": "Ru 0.00 0.00 0.00; C 1.00 0.85 1.71; H 1.51 0.23 2.46; C -0.37 1.17 1.82; H -0.99 0.74 2.61; C -0.96 1.87 0.72; H -2.04 2.02 0.78; C -0.19 3.03 0.09; H -0.63 3.27 -0.89; H -0.31 3.93 0.71; C 1.31 2.68 -0.06; H 1.94 3.39 0.49; H 1.62 2.73 -1.12; C 1.58 1.27 0.45; H 2.60 0.91 0.25; C 1.22 -1.44 -0.25; O 2.03 -2.24 -0.39; C -0.20 0.31 -1.85; O -0.18 0.63 -2.95; O -2.55 -3.49 2.07; H -3.44 -3.54 1.71; Si -1.51 -2.54 1.20; O -0.28 -2.29 2.27; H -0.51 -2.54 3.17; O -0.97 -3.29 -0.16; H -0.46 -4.10 -0.05; Si -3.10 -0.92 0.57; O -4.38 -1.97 0.40; H -4.75 -2.01 -0.48; O -3.32 -0.07 1.96; H -4.20 0.29 2.11; O -3.19 -0.03 -0.80; H -2.44 0.57 -0.92"}], "lowest_complexes_found": [{"what": "the reactants' complex", "enthalpy_over_the_free_reactants_at_298_K_kJ_mol": {"ωB97M-V": -75.7, "PW6B95-D3(BJ)": -67.7, "PBE0-D3(BJ)": -70.1, "r²SCAN-D4": -76.9, "range": "9.2 kJ/mol, 13% of their mean size", "signs": "agree"}, "entropy_at_298_K_J_mol_K": -204.8, "parting": ["Si–Si 2.32 Å, order 0.88"], "forming": ["Ru–Si 4.12 Å, order 0.00", "Ru–Si 3.37 Å, order 0.02"], "other_bonds_between_the_two": ["Ru–O 2.30 Å, order 0.21"], "charge_on_the_first_reactants_atoms_e": -0.07}]}], "rates": {"°C": [100, 200, 300, 400], "log10_rate_constant_cm3_per_molecule_and_s": {"ωB97M-V": [-14.5, -15.1, -15.4, -15.6], "PW6B95-D3(BJ)": [-14.2, -14.8, -15.2, -15.5], "PBE0-D3(BJ)": [-15.0, -15.5, -15.7, -15.9], "r²SCAN-D4": [-14.3, -14.9, -15.3, -15.5], "range": [0.8, 0.7, 0.5, 0.4]}, "ωB97M-V_log10_chance_per_collision": [-4.9, -5.5, -5.9, -6.1], "ωB97M-V_limited_at_300_°C_by": "a saddle", "ωB97M-V_tunnelling_factor_at_the_highest_saddle": [1.0, 1.0, 1.0, 1.0]}, "doubts": ["Some of these results are doubtful; see the notes after them."], "notes_on_the_results": {"doubts": ["Its highest saddle lies below the free reactants in electronic energy, where transition-state theory overstates the rate. No barrier was sought on the way into the complex before it."]}, "run_times": ["search over shapes, conformers and spins, with the learned potential OrbMol-v2, 2 runs (14 to 19 atoms): 56 to 74 s each on 4 vCPUs (AMD EPYC).", "ωB97X-D3(BJ) relaxations and vibrations, and single points in four functionals, in PySCF, 2 runs (14 to 19 atoms): 511 to 1,998 s each on 8 vCPUs (AMD EPYC).", "search over shapes, conformers and spins, with the learned potential OrbMol-v2 (33 atoms): 317 s on 16 vCPUs (AMD EPYC).", "ωB97X-D3(BJ) relaxations and vibrations, and single points in four functionals, in PySCF (33 atoms): 13,239 s on 32 vCPUs (AMD EPYC).", "search for a reaction's path, with the learned potential OrbMol-v2, 2 runs (33 atoms): 4,469 to 4,711 s each on 16 vCPUs (AMD EPYC).", "ωB97X-D3(BJ) saddle search and vibrations, and single points in four functionals, in PySCF (33 atoms): 8,609 s on 32 vCPUs (Intel Xeon).", "ωB97X-D3(BJ) relaxation of a complex, its vibrations, and single points in four functionals, in PySCF (33 atoms): 10,691 s on 32 vCPUs (Intel Xeon)."]}